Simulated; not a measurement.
{"formula": "PdPt2Sn6", "space_group": "P-3m1", "property": "electric field gradients and quadrupole couplings", "method": {"name": "r²SCAN", "program": "dft", "known_error": "In our tests on 74 crystals, 83 quadrupole couplings of various elements lay typically 10% from the measured ones, and within 25% four times in five, though small ones can be far off."}, "notes": ["Spin–orbit coupling is left out, which can move the gradients at and beside Pt and Sn. In our tests it moved some heavy elements' by next to nothing, and Bi's in Bi₂Se₃ by over half."], "caution": "Some of these results are doubtful; see the notes after them.", "structure": {"cell": {"a": 4.585, "c": 11.208}, "sites": [["Pd", "1a", 0, 0, 0], ["Pt", "2d", "1/3", "2/3", 0.336], ["Sn", "2c", 0, 0, 0.2492], ["Sn", "2d", "1/3", "2/3", 0.0825], ["Sn", "2d", "1/3", "2/3", 0.5843]], "relaxed_in": "r²SCAN", "starting_structure": "a guess, made by putting other elements into another crystal's structure, and relaxing or resizing it with learned potentials"}, "values": {"sites": null}, "ground_state": {"method": "r²SCAN", "program": "dft", "energy_above_hull_meV_per_atom": 1, "magnetic_order": "none"}, "notes_on_the_results": {"notes": ["The gradients are for atoms at rest. Vzz is the tensor's principal value of largest size, in 10²¹ V/m², and η its asymmetry. A site's number counts its element's sites in the structure's order. None is given as a value, since a gradient at Pt didn't settle.", "The gradient at Pt didn't settle, since its Vzz of about +0.30 changes by 0.37 on a coarser mesh of k-points.", "Vzz at other sites: Pd −0.02, Sn1 −0.93, Sn2 +0.96, Sn3 −0.09. Vzz at Pd and Sn3 is unsure, since it changes much with the k-points.", "At another element's site that isn't called unsure, a coarser mesh of k-points may change the gradient by up to a quarter, or by 0.04 × 10²¹ V/m² where it is small."]}, "run_times": {"this_property": ["r²SCAN single point with electric field gradients, 2 runs (9 atoms, 800 eV cutoff): 24 s (1,125 k-points) and 36 s (1,944 k-points) on 16 vCPUs (AMD EPYC)."]}}